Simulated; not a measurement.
{"material": "Pnma Sb₂Se₃(100) on P4/nmm AgLaOS(102)", "family": "junctions of semiconductors and insulators", "design": {"substrate": "AgLaOS", "film": "Sb2Se3", "fit": 1}, "method": "One abrupt interface between two stoichiometric slabs in vacuum, at 0 K, with the film strained to the substrate. Indices are on the axes of each space group's standard setting. Each crystal was relaxed beforehand in r²SCAN+rVV10 in VASP. The learned potential PET-MAD ranked its faces and endings, and with D3 chose the arrangement, and but for magnetic metals and some other magnets set the film's thinning and inner displacements and each slab's far face, which DFT holds as they are. r²SCAN+rVV10 in our DFT code (PAW, 480 eV, dipole correction) relaxed up to 6 Å on each side of the interface, and the same atoms of each slab alone, for up to three pairs of endings. The values are those of the pair with the highest work of separation less the cost of its two cuts, which is the potential's less what the bare slabs gain in DFT. Band edges are those of the unstrained bulk crystals in HSE06, plus any spin–orbit shift from r²SCAN in VASP, lined up by the atoms' potentials in each slab's middle, and followed to the interface along any field there.", "check_against_measurements": {"summary": "The valence offsets were compared with published measurements on 103 pairs, whatever face was measured, and the conduction offsets on 40, many of them derived from measured gaps. They were 0.91 and 0.93 eV off (root mean square). Half of the valence offsets were within 0.38 eV, but 19 missed by over 1 eV, and the worst by 3.9 eV. Sorted afterwards, those with a face that is said to be made neutral by a partly filled plane, or with a warning of a field, did no better than predicting no change, and those with a gap of over 6 eV were about 1.2 eV off. The work and the dipole are unchecked. About a fifth of the library was added after this comparison: most of its magnets, ordered alloys and semimetals, every crystal of over 24 atoms, and those with Pr, Nd or a noble gas.", "properties": {"valence offset": {"bar": "missed, with a mean error in a change of 0.92 eV, against a bar of 0.35 and 1.76 for predicting no change", "least_change_taken_as_resolved": "0.95 eV"}, "conduction offset": {"bar": "missed, with a mean error in a change of 0.70 eV, against a bar of 0.35 and 1.42 for predicting no change", "least_change_taken_as_resolved": "0.95 eV"}}}, "warnings": ["Nothing tests how far the two crystals would react in time, or whether this interface could be grown. Other faces, endings or oxygen contents can give very different values."], "substrate": {"formula": "AgLaOS", "space_group": "P4/nmm", "lattice_lengths_A": [4.052, 4.052, 9.009], "face": "(102)", "cells_in_the_ending": 1, "outer_planes_before_relaxing": "AgO, S at 0.3 Å, La₂ at 0.8 Å, S at 1.2 Å", "on_the_relaxed_bare_face": "each element's outermost atom lies at a depth of 0.0 Å for O, 0.3 Å for S, 0.3 Å for Ag and 0.7 Å for La", "hse06_gap_eV": 2.39, "r2scan_rvv10_gap_without_spin_orbit_coupling_eV": 1.77, "spin_orbit_coupling_included": true, "bare_ionisation_energy_eV": 5.26, "bare_electron_affinity_eV": 2.87}, "film": {"formula": "Sb2Se3", "space_group": "Pnma", "lattice_lengths_A": [11.993, 3.991, 11.636], "face": "(100)", "cells_in_the_ending": 1, "outer_planes_before_relaxing": "Se, SbSe at 0.9 Å, SbSe at 2.0 Å, SbSe at 3.0 Å", "on_the_relaxed_bare_face": "each element's outermost atom lies at a depth of 0.0 Å for Se and 0.8 Å for Sb", "note": "The lattice lengths are the unstrained crystal's, and the bare levels the strained film's.", "hse06_gap_eV": 1.34, "r2scan_rvv10_gap_without_spin_orbit_coupling_eV": 1.12, "spin_orbit_coupling_included": true, "bare_ionisation_energy_eV": 5.52, "bare_electron_affinity_eV": 4.18}, "fit": "1 cell of Sb₂Se₃(100) on 1 of AgLaOS(102), with [010] along [010], in 49.1 Å² and 88 atoms; the film is strained by +4.2% and +1.5% in the plane and −1.9% along its normal", "values": {"valence_offset_eV": 0.29, "conduction_offset_eV": -0.76, "work_of_separation_J_per_m2": 0.59, "shortest_distance_across_A": 2.28, "interface_dipole_eV": 0.55, "alignment": "straddling (type I), with the lower conduction edge in Sb₂Se₃ and the higher valence edge in Sb₂Se₃"}, "standard_errors": {}, "definitions": {"valence_offset_eV": "The film's valence edge less the substrate's.", "conduction_offset_eV": "The film's conduction edge less the substrate's.", "work_of_separation_J_per_m2": "The energy to part the interface into two relaxed slabs, with the film still strained.", "shortest_distance_across_A": "The shortest distance between an atom of the substrate and one of the film.", "interface_dipole_eV": "How far joining raises the film's levels against the substrate's, from where a common vacuum level puts them."}, "search": ["the learned potential PET-MAD, with D3's dispersion, relaxed 32 placings, and has a work of separation of 0.64 J/m² for this one", "AgLaOS ends, before relaxing and in one cell of its face, in AgO, S at 0.3 Å, La₂ at 0.8 Å, S at 1.2 Å", "Sb₂Se₃ ends, before relaxing and in one cell of its face, in Se, SbSe at 0.9 Å, SbSe at 2.0 Å, SbSe at 3.0 Å"], "other_endings": [], "bonding": "shortest distance across 2.28 Å (Sb–O, the film's atom first); contacts within 1.17 times their covalent radii and 0.7 Å of both atoms' shortest: Sb–O 2.0 per nm² at 2.28 Å, Se–Ag 2.0 per nm² at 2.73 Å, Se–La 4.1 per nm² at 3.36 Å", "structure": {"cell_A": [[4.052, 0.0, 0.0], [0.0, 12.118, 0.0], [0.0, 0.0, 53.76]], "symbols": "Ag O S La La S Ag O Ag O S La La S Ag O Ag O S La La S Ag O Ag O S La La S Ag O Ag O S La La S Ag O Ag O S La La S Ag O Se Sb Se Se Sb Sb Se Se Sb Se Se Sb Se Se Sb Sb Se Se Sb Se Se Sb Se Se Sb Sb Se Se Sb Se Se Sb Se Se Sb Sb Se Se Sb Se", "substrate_atoms": 48, "positions_from_the_learned_potential_A": [[0.0, 10.71, 6.88], [0.0, 4.63, 6.58], [0.0, 1.23, 6.84], [4.05, 6.86, 7.31], [2.02, 3.72, 7.31], [2.03, 9.27, 7.44], [2.03, 0.14, 8.03], [2.03, 5.94, 8.06], [4.05, 1.32, 9.54], [0.0, 7.31, 9.57], [0.0, 3.93, 9.88], [4.05, 9.61, 10.21], [2.03, 6.4, 10.42], [2.03, 12.06, 10.69], [2.02, 2.6, 11.05], [2.03, 8.68, 11.02], [0.0, 3.99, 12.53], [0.0, 10.05, 12.53], [0.0, 6.64, 12.88], [0.0, 0.2, 13.22], [2.03, 9.13, 13.36], [2.03, 2.7, 13.7], [2.03, 5.34, 14.04], [2.03, 11.4, 14.04], [0.0, 6.7, 15.55], [0.0, 0.64, 15.55], [0.0, 9.35, 15.89], [0.0, 2.91, 16.23], [2.03, 11.84, 16.37], [2.03, 5.41, 16.71], [2.03, 8.05, 17.05], [2.03, 1.99, 17.05], [0.0, 9.5, 18.58], [4.05, 3.35, 18.55], [0.0, 12.08, 18.88], [4.05, 5.62, 19.18], [2.02, 2.42, 19.39], [2.03, 8.14, 19.67], [2.03, 10.93, 20.12], [2.03, 4.72, 20.03], [4.05, 12.07, 21.81], [4.05, 6.11, 21.49], [4.05, 2.66, 21.94], [4.05, 8.39, 22.09], [2.02, 5.16, 22.31], [2.02, 10.75, 22.74], [2.03, 1.42, 23.04], [2.03, 7.51, 22.93], [2.11, 11.9, 47.18], [0.08, 1.52, 46.37], [0.09, 8.81, 46.41], [2.11, 3.59, 45.35], [2.11, 10.04, 45.21], [0.08, 5.92, 44.31], [0.09, 0.6, 43.99], [2.11, 7.37, 43.27], [2.1, 2.51, 43.01], [0.08, 4.34, 42.22], [2.11, 10.4, 41.28], [0.08, 8.58, 40.51], [0.08, 1.32, 40.3], [2.11, 6.63, 39.48], [2.11, 12.06, 39.2], [0.08, 4.2, 38.41], [0.08, 9.62, 38.13], [2.11, 2.82, 37.32], [2.11, 7.67, 37.11], [0.09, 5.86, 36.33], [2.11, 11.92, 35.39], [0.09, 1.62, 34.63], [0.09, 8.89, 34.42], [2.11, 3.57, 33.6], [2.11, 10.26, 33.31], [0.09, 6.0, 32.53], [0.09, 0.58, 32.25], [2.11, 7.39, 31.44], [2.11, 2.53, 31.23], [0.08, 4.34, 30.45], [2.03, 10.5, 29.5], [4.01, 8.52, 28.74], [0.0, 1.25, 28.39], [2.03, 6.74, 27.85], [2.02, 11.74, 27.26], [4.05, 3.54, 27.0], [4.05, 9.75, 26.4], [2.02, 2.88, 25.37], [2.03, 7.6, 25.3], [0.0, 5.83, 24.92]], "relaxed_positions_A": [[0.0, 10.71, 6.88], [0.0, 4.63, 6.58], [0.0, 1.23, 6.84], [4.05, 6.86, 7.31], [2.02, 3.72, 7.31], [2.03, 9.27, 7.44], [2.03, 0.14, 8.03], [2.03, 5.94, 8.06], [4.05, 1.32, 9.54], [0.0, 7.31, 9.57], [0.0, 3.93, 9.88], [4.05, 9.61, 10.21], [2.03, 6.4, 10.42], [2.03, 12.06, 10.69], [2.02, 2.6, 11.05], [2.03, 8.68, 11.02], [0.0, 3.99, 12.53], [0.0, 10.05, 12.53], [0.0, 6.64, 12.88], [0.0, 0.2, 13.22], [2.03, 9.13, 13.36], [2.03, 2.7, 13.7], [2.03, 5.34, 14.04], [2.03, 11.4, 14.04], [0.0, 6.7, 15.55], [0.0, 0.64, 15.55], [0.0, 9.35, 15.89], [0.0, 2.91, 16.23], [2.03, 11.84, 16.37], [2.03, 5.41, 16.71], [2.03, 8.05, 17.05], [2.03, 1.99, 17.05], [0.0, 9.48, 18.57], [4.05, 3.35, 18.55], [0.0, 12.06, 18.9], [4.05, 5.61, 19.19], [2.03, 2.41, 19.4], [2.03, 8.13, 19.69], [2.03, 10.88, 20.14], [2.03, 4.72, 20.05], [4.05, 12.09, 21.77], [4.05, 6.13, 21.51], [4.05, 2.67, 21.95], [4.05, 8.4, 22.08], [2.03, 5.14, 22.32], [2.03, 10.76, 22.75], [2.03, 1.38, 23.05], [2.03, 7.53, 23.01], [2.08, 11.89, 47.2], [0.05, 1.51, 46.4], [0.05, 8.8, 46.43], [2.07, 3.58, 45.37], [2.08, 10.03, 45.23], [0.04, 5.92, 44.34], [0.05, 0.59, 44.01], [2.07, 7.36, 43.29], [2.06, 2.5, 43.03], [0.04, 4.34, 42.24], [2.07, 10.39, 41.3], [0.04, 8.58, 40.53], [0.04, 1.31, 40.32], [2.07, 6.62, 39.5], [2.07, 12.05, 39.22], [0.05, 4.2, 38.43], [0.04, 9.61, 38.16], [2.07, 2.81, 37.34], [2.07, 7.66, 37.13], [0.05, 5.85, 36.35], [2.07, 11.91, 35.41], [0.05, 1.61, 34.65], [0.05, 8.88, 34.44], [2.07, 3.57, 33.62], [2.08, 10.25, 33.33], [0.05, 5.99, 32.55], [0.05, 0.58, 32.27], [2.07, 7.38, 31.46], [2.07, 2.52, 31.25], [0.04, 4.34, 30.47], [2.03, 10.49, 29.56], [4.03, 8.48, 28.78], [0.0, 1.26, 28.42], [2.03, 6.73, 27.88], [2.03, 11.72, 27.33], [4.05, 3.54, 26.98], [4.05, 9.75, 26.45], [2.03, 2.83, 25.36], [2.03, 7.58, 25.28], [0.0, 5.79, 24.92]], "largest_force_eV_per_A": 0.021}, "run_times": ["structure search with the learned potential PET-MAD and D3 (88 atoms): 109 s on 16 vCPUs (Intel Xeon).", "r²SCAN+rVV10 potentials and edges of a bulk crystal in our DFT code, 2 runs (8 to 20 atoms): 13 to 27 s each on 16 vCPUs (AMD EPYC, Intel Xeon).", "HSE06 band edges of a bulk crystal in our DFT code, 2 runs (8 to 20 atoms): 17 to 43 s each on 16 vCPUs (AMD EPYC, Intel Xeon).", "r²SCAN+rVV10 relaxation of a slab in our DFT code, 3 runs (40 to 88 atoms): 83 to 419 s each on 16 vCPUs (Intel Xeon).", "r²SCAN+rVV10 single point of a slab in our DFT code, 3 runs (40 to 88 atoms): 52 to 210 s each on 16 vCPUs (Intel Xeon)."]}